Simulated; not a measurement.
{"material": "P2₁2₁2₁ As₂O₅(100) on P2₁/c NdS₂(011)", "family": "junctions of semiconductors and insulators", "design": {"substrate": "NdS2", "film": "As2O5", "fit": 1}, "method": "One abrupt interface between two stoichiometric slabs in vacuum, at 0 K, with the film strained to the substrate. Indices are on the axes of each space group's standard setting. Each crystal was relaxed beforehand in r²SCAN+rVV10 in VASP. The learned potential PET-MAD ranked its faces and endings, and with D3 chose the arrangement, and but for magnetic metals and some other magnets set the film's thinning and inner displacements and each slab's far face, which DFT holds as they are. r²SCAN+rVV10 in our DFT code (PAW, 480 eV, dipole correction) relaxed up to 6 Å on each side of the interface, and the same atoms of each slab alone, for up to three pairs of endings. The values are those of the pair with the highest work of separation less the cost of its two cuts, which is the potential's less what the bare slabs gain in DFT. Band edges are those of the unstrained bulk crystals in HSE06, plus any spin–orbit shift from r²SCAN in VASP, lined up by the atoms' potentials in each slab's middle, and followed to the interface along any field there.", "check_against_measurements": {"summary": "The valence offsets were compared with published measurements on 103 pairs, whatever face was measured, and the conduction offsets on 40, many of them derived from measured gaps. They were 0.91 and 0.93 eV off (root mean square). Half of the valence offsets were within 0.38 eV, but 19 missed by over 1 eV, and the worst by 3.9 eV. Sorted afterwards, those with a face that is said to be made neutral by a partly filled plane, or with a warning of a field, did no better than predicting no change, and those with a gap of over 6 eV were about 1.2 eV off. The work and the dipole are unchecked. About a fifth of the library was added after this comparison: most of its magnets, ordered alloys and semimetals, every crystal of over 24 atoms, and those with Pr, Nd or a noble gas.", "properties": {"valence offset": {"bar": "missed, with a mean error in a change of 0.92 eV, against a bar of 0.35 and 1.76 for predicting no change", "least_change_taken_as_resolved": "0.95 eV"}, "conduction offset": {"bar": "missed, with a mean error in a change of 0.70 eV, against a bar of 0.35 and 1.42 for predicting no change", "least_change_taken_as_resolved": "0.95 eV"}}}, "warnings": ["The 4f electrons of Nd are held in the core, as for a trivalent atom, by pslibrary's PAW files with an added f projector that was set by agreement with VASP.", "In real NdS₂, 4f levels can lie inside this gap, which may then be narrower, and neither code has them.", "Only those faces of As₂O₅ that have small cells were tried, so it may have one of lower energy.", "Nothing tests how far the two crystals would react in time, or whether this interface could be grown. Other faces, endings or oxygen contents can give very different values."], "caution": "Some of these results are doubtful; see the notes after them.", "substrate": {"formula": "NdS2", "space_group": "P2_1/c", "lattice_lengths_A": [8.099, 4.035, 8.038], "face": "(011)", "cells_in_the_ending": 1, "outer_planes_before_relaxing": "NdS, S at 0.6 Å, NdS at 1.0 Å, S at 1.3 Å", "on_the_relaxed_bare_face": "each element's outermost atom lies at a depth of 0.0 Å for S and 0.2 Å for Nd", "hse06_gap_eV": 1.02, "r2scan_rvv10_gap_without_spin_orbit_coupling_eV": 0.57, "spin_orbit_coupling_included": true, "bare_ionisation_energy_eV": 4.63, "bare_electron_affinity_eV": 3.61}, "film": {"formula": "As2O5", "space_group": "P2_12_12_1", "lattice_lengths_A": [4.635, 8.477, 8.655], "face": "(100)", "cells_in_the_ending": 1, "outer_planes_before_relaxing": "AsO, O₂ at 0.9 Å, AsO₂ at 1.3 Å, AsO₂ at 2.2 Å (the cut goes through a plane of As₂O₃, and leaves it partly filled, with AsO)", "on_the_relaxed_bare_face": "each element's outermost atom lies at a depth of 0.0 Å for O and 0.1 Å for As", "note": "The lattice lengths are the unstrained crystal's, and the bare levels the strained film's.", "hse06_gap_eV": 3.79, "r2scan_rvv10_gap_without_spin_orbit_coupling_eV": 2.52, "spin_orbit_coupling_included": true, "bare_ionisation_energy_eV": 9.25, "bare_electron_affinity_eV": 5.46}, "fit": "1 cell of As₂O₅(100) on 1 of NdS₂(011), with [010] along [100], in 72.8 Å² and 196 atoms; the film is strained by +3.9% and −4.5% in the plane and +0.5% along its normal", "values": {"valence_offset_eV": -2.85, "conduction_offset_eV": -0.07, "work_of_separation_J_per_m2": 2.07, "shortest_distance_across_A": 2.14, "interface_dipole_eV": 1.78, "alignment": "between types I and II, as the two conduction edges are nearly level"}, "standard_errors": {}, "definitions": {"valence_offset_eV": "The film's valence edge less the substrate's.", "conduction_offset_eV": "The film's conduction edge less the substrate's.", "work_of_separation_J_per_m2": "The energy to part the interface into two relaxed slabs, with the film still strained.", "shortest_distance_across_A": "The shortest distance between an atom of the substrate and one of the film.", "interface_dipole_eV": "How far joining raises the film's levels against the substrate's, from where a common vacuum level puts them."}, "search": ["the learned potential PET-MAD, with D3's dispersion, relaxed 96 placings of 3 pairs of endings, and has a work of separation of 2.32 J/m² for this one", "NdS₂ ends, before relaxing and in one cell of its face, in NdS, S at 0.6 Å, NdS at 1.0 Å, S at 1.3 Å", "As₂O₅ ends, before relaxing and in one cell of its face, in AsO, O₂ at 0.9 Å, AsO₂ at 1.3 Å, AsO₂ at 2.2 Å (the cut goes through a plane of As₂O₃, and leaves it partly filled, with AsO)", "As₂O₅ is chiral, and the search may have laid it in either hand", "the potential has no spin, and was given La in place of Nd"], "other_endings": ["in the same DFT with As₂O₅ ending in O, O₂ at 0.8 Å, As₂O at 1.2 Å, O at 1.4 Å (the cut goes through a plane of As₂O₃, and leaves it partly filled, with As₂O₂), which ranks 0.61 J/m² behind: valence offset −2.75 eV, conduction offset +0.02 eV, dipole +2.43 eV and work of separation 1.59 J/m², with a bare ionisation energy of 9.81 eV for As₂O₅ and O–Nd nearest across (its joined cell's furthest atom, of O, moved 0.99 Å; less sure, for a field in a slab, next to no gap in the joined cell and a slab that may have changed form)", "in the same DFT with As₂O₅ ending in AsO, AsO₂ at 1.2 Å, O at 1.4 Å, O at 1.8 Å (the cut goes through a plane of As₂O₃, and leaves it partly filled, with AsO), which ranks 0.78 J/m² behind: valence offset −2.96 eV, conduction offset −0.18 eV, dipole +1.66 eV and work of separation 1.53 J/m², with a bare ionisation energy of 9.24 eV for As₂O₅ and As–S nearest across (its joined cell's furthest atom, of Nd, moved 2.22 Å; less sure, for a rearranged joined cell and a slab that may have changed form)"], "bonding": "shortest distance across 2.14 Å (O–Nd, the film's atom first); contacts within 1.17 times their covalent radii and 0.7 Å of both atoms' shortest: O–Nd 6.9 per nm² at 2.14–2.50 Å, As–S 1.4 per nm² at 2.44 Å", "structure": {"cell_A": [[8.099, 0.0, 0.0], [0.003, 8.994, 0.0], [0.0, 0.0, 60.48]], "symbols": "Nd S S Nd S S S S Nd S S Nd Nd S S Nd S S S S Nd S S Nd Nd S S Nd S S S S Nd S S Nd Nd S S Nd S S S S Nd S S Nd Nd S S Nd S S S S Nd S S Nd Nd S S Nd S S S S Nd S S Nd Nd S S Nd S S S S Nd S S Nd As O O O As O O O O As As O O O O O O As As O O O O As As O O O O O O As As O O O O As As O O O O O O As As O O O O As As O O O O O O As As O O O O As As O O O O O O As As O O O O As As O O O O O O As As O O O O As As O O O O O O As As O O O O As O O O As", "substrate_atoms": 84, "positions_from_the_learned_potential_A": [[1.53, 1.3, 7.89], [6.98, 1.41, 7.67], [4.04, 6.25, 8.12], [6.39, 7.82, 8.66], [1.1, 7.73, 8.61], [3.91, 2.89, 8.51], [3.98, 0.87, 9.18], [7.11, 5.07, 9.61], [1.91, 5.02, 9.73], [4.06, 6.96, 10.08], [1.07, 2.34, 10.51], [6.24, 2.41, 10.44], [1.79, 8.65, 11.32], [6.97, 8.69, 11.37], [4.02, 4.12, 11.85], [6.33, 6.01, 12.2], [1.14, 5.95, 12.3], [4.06, 1.09, 12.58], [4.03, 8.0, 13.0], [7.02, 3.18, 13.32], [1.82, 3.1, 13.4], [4.07, 5.04, 13.77], [1.07, 0.49, 14.22], [6.28, 0.46, 14.34], [1.82, 6.83, 14.92], [7.02, 6.81, 15.04], [4.03, 2.26, 15.49], [6.28, 4.2, 15.86], [1.08, 4.12, 15.94], [4.07, 8.29, 16.26], [4.03, 6.19, 16.61], [7.02, 1.37, 16.92], [1.82, 1.29, 17.01], [4.07, 3.23, 17.38], [1.08, 7.67, 17.83], [6.28, 7.65, 17.94], [1.82, 5.02, 18.53], [7.02, 5.0, 18.64], [4.03, 0.45, 19.09], [6.28, 2.39, 19.46], [1.08, 2.31, 19.55], [4.07, 6.48, 19.87], [4.03, 4.38, 20.21], [7.02, 8.55, 20.53], [1.82, 8.47, 20.61], [4.07, 1.42, 20.98], [1.08, 5.86, 21.43], [6.28, 5.84, 21.55], [1.82, 3.21, 22.13], [7.02, 3.19, 22.25], [4.03, 7.63, 22.7], [6.28, 0.58, 23.07], [1.08, 0.5, 23.16], [4.07, 4.67, 23.47], [4.03, 2.57, 23.82], [7.02, 6.74, 24.13], [1.82, 6.66, 24.22], [4.07, 8.61, 24.59], [1.08, 4.05, 25.04], [6.28, 4.03, 25.16], [1.82, 1.4, 25.74], [7.02, 1.38, 25.86], [4.03, 5.82, 26.3], [6.28, 7.76, 26.67], [1.08, 7.68, 26.76], [4.09, 2.86, 27.15], [4.03, 0.78, 27.51], [6.96, 4.93, 27.83], [1.7, 4.87, 27.82], [4.03, 6.68, 28.23], [1.17, 2.26, 28.75], [6.38, 2.18, 28.85], [1.78, 8.55, 29.49], [6.99, 8.5, 29.36], [4.48, 3.97, 30.25], [6.35, 6.23, 30.76], [1.02, 5.75, 30.47], [4.05, 0.96, 30.9], [3.9, 7.9, 31.32], [7.41, 2.4, 31.73], [2.02, 3.16, 31.57], [4.79, 4.12, 32.31], [0.65, 0.85, 32.15], [5.4, 1.36, 33.58], [5.12, 1.29, 52.7], [0.79, 2.79, 52.81], [6.14, 2.61, 52.08], [3.62, 1.87, 51.88], [7.84, 2.49, 51.64], [5.55, 0.0, 51.53], [7.95, 0.82, 51.15], [3.19, 4.57, 50.84], [1.77, 4.8, 50.81], [3.42, 2.84, 50.48], [6.74, 8.87, 50.23], [3.04, 7.26, 50.48], [7.7, 3.52, 50.25], [1.94, 2.49, 49.79], [5.79, 7.46, 49.63], [0.09, 7.97, 49.69], [4.73, 2.72, 49.44], [1.04, 4.08, 49.25], [4.06, 7.57, 49.28], [6.51, 1.0, 48.95], [3.9, 0.3, 48.92], [7.91, 5.39, 48.72], [2.41, 4.69, 48.28], [0.08, 7.0, 48.26], [4.98, 1.42, 48.07], [0.6, 2.96, 47.91], [4.12, 6.6, 47.85], [1.67, 7.23, 47.74], [5.94, 2.8, 47.3], [3.51, 2.06, 47.22], [7.02, 7.46, 47.14], [2.67, 5.89, 46.95], [7.54, 2.58, 46.79], [5.28, 0.3, 46.7], [7.92, 0.94, 46.52], [3.87, 4.74, 46.19], [1.23, 5.38, 45.99], [3.56, 3.09, 45.88], [6.71, 8.77, 45.79], [2.94, 7.24, 45.65], [7.6, 3.57, 45.44], [1.94, 2.9, 45.37], [5.74, 7.4, 45.01], [0.08, 8.07, 44.94], [4.74, 2.74, 44.73], [0.97, 4.27, 44.59], [4.12, 7.58, 44.5], [6.45, 0.89, 44.39], [3.81, 0.24, 44.2], [7.86, 5.44, 43.86], [2.4, 4.79, 43.66], [0.07, 7.09, 43.55], [5.02, 1.41, 43.46], [0.69, 2.94, 43.31], [4.13, 6.61, 43.12], [1.69, 7.28, 43.04], [5.99, 2.78, 42.68], [3.55, 2.11, 42.6], [6.99, 7.44, 42.41], [2.66, 5.9, 42.26], [7.61, 2.6, 42.17], [5.28, 0.3, 42.06], [7.92, 0.94, 41.86], [3.87, 4.74, 41.53], [1.23, 5.38, 41.33], [3.56, 3.09, 41.22], [6.71, 8.77, 41.13], [2.94, 7.24, 40.99], [7.6, 3.57, 40.78], [1.94, 2.9, 40.71], [5.74, 7.4, 40.36], [0.08, 8.07, 40.28], [4.74, 2.74, 40.07], [0.97, 4.27, 39.93], [4.12, 7.58, 39.85], [6.45, 0.89, 39.73], [3.81, 0.24, 39.54], [7.85, 5.39, 39.18], [2.4, 4.78, 38.99], [0.06, 7.05, 38.95], [5.03, 1.39, 38.79], [0.71, 3.03, 38.53], [4.16, 6.54, 38.51], [1.66, 7.24, 38.44], [6.05, 2.71, 37.94], [3.59, 2.11, 37.83], [6.98, 7.37, 37.81], [2.68, 5.94, 37.67], [7.66, 2.42, 37.5], [5.28, 0.23, 37.43], [8.01, 0.76, 37.37], [3.81, 4.81, 36.79], [1.22, 5.43, 36.63], [3.61, 3.13, 36.47], [6.73, 8.66, 36.54], [2.91, 7.29, 36.45], [7.65, 3.28, 35.97], [1.97, 2.92, 35.98], [5.68, 7.31, 35.75], [0.04, 7.85, 35.62], [4.57, 2.86, 35.17], [0.91, 4.28, 35.42], [4.07, 7.53, 35.27], [6.59, 0.78, 35.25], [3.76, 8.94, 34.47], [7.7, 5.26, 34.59], [1.86, 4.37, 33.9], [7.91, 6.93, 34.22], [3.92, 6.17, 34.21], [1.44, 7.13, 33.66], [6.84, 7.28, 33.0], [2.62, 5.97, 33.01]], "relaxed_positions_A": [[1.53, 1.3, 7.89], [6.98, 1.41, 7.67], [4.04, 6.25, 8.12], [6.39, 7.82, 8.66], [1.1, 7.73, 8.61], [3.91, 2.89, 8.51], [3.98, 0.87, 9.18], [7.11, 5.07, 9.61], [1.91, 5.02, 9.73], [4.06, 6.96, 10.08], [1.07, 2.34, 10.51], [6.24, 2.41, 10.44], [1.79, 8.65, 11.32], [6.97, 8.69, 11.37], [4.02, 4.12, 11.85], [6.33, 6.01, 12.2], [1.14, 5.95, 12.3], [4.06, 1.09, 12.58], [4.03, 8.0, 13.0], [7.02, 3.18, 13.32], [1.82, 3.1, 13.4], [4.07, 5.04, 13.77], [1.07, 0.49, 14.22], [6.28, 0.46, 14.34], [1.82, 6.83, 14.92], [7.02, 6.81, 15.04], [4.03, 2.26, 15.49], [6.28, 4.2, 15.86], [1.08, 4.12, 15.94], [4.07, 8.29, 16.26], [4.03, 6.19, 16.61], [7.02, 1.37, 16.92], [1.82, 1.29, 17.01], [4.07, 3.23, 17.38], [1.08, 7.67, 17.83], [6.28, 7.65, 17.94], [1.82, 5.02, 18.53], [7.02, 5.0, 18.64], [4.03, 0.45, 19.09], [6.28, 2.39, 19.46], [1.08, 2.31, 19.55], [4.07, 6.48, 19.87], [4.03, 4.38, 20.21], [7.02, 8.55, 20.53], [1.82, 8.47, 20.61], [4.07, 1.42, 20.98], [1.08, 5.86, 21.43], [6.28, 5.84, 21.55], [1.82, 3.21, 22.13], [7.02, 3.19, 22.25], [4.03, 7.63, 22.7], [6.28, 0.58, 23.07], [1.08, 0.5, 23.16], [4.07, 4.67, 23.47], [4.03, 2.57, 23.82], [7.02, 6.74, 24.13], [1.82, 6.66, 24.22], [4.07, 8.61, 24.59], [1.08, 4.05, 25.04], [6.28, 4.03, 25.16], [1.82, 1.4, 25.74], [7.02, 1.38, 25.86], [4.03, 5.82, 26.3], [6.28, 7.76, 26.67], [1.08, 7.68, 26.76], [4.08, 2.9, 27.11], [4.03, 0.79, 27.5], [6.99, 4.96, 27.77], [1.74, 4.88, 27.76], [4.02, 6.72, 28.23], [1.15, 2.27, 28.63], [6.4, 2.17, 28.71], [1.76, 8.6, 29.37], [6.99, 8.52, 29.3], [4.45, 3.81, 30.07], [6.36, 6.14, 30.49], [1.02, 5.76, 30.36], [4.0, 0.96, 30.9], [3.87, 7.85, 31.16], [7.39, 2.31, 31.54], [1.98, 3.2, 31.46], [4.83, 4.17, 32.11], [0.72, 0.84, 31.94], [5.37, 1.54, 33.43], [5.18, 1.29, 52.46], [0.85, 2.79, 52.57], [6.2, 2.61, 51.84], [3.68, 1.87, 51.64], [7.9, 2.49, 51.4], [5.62, -0.0, 51.29], [8.01, 0.81, 50.91], [3.25, 4.56, 50.6], [1.83, 4.79, 50.57], [3.48, 2.83, 50.24], [6.81, 8.86, 49.99], [3.1, 7.26, 50.24], [7.77, 3.52, 50.01], [2.0, 2.48, 49.55], [5.85, 7.45, 49.38], [0.16, 7.97, 49.44], [4.79, 2.71, 49.2], [1.1, 4.08, 49.01], [4.13, 7.57, 49.04], [6.58, 0.99, 48.71], [3.97, 0.29, 48.68], [7.97, 5.38, 48.48], [2.47, 4.68, 48.04], [0.14, 6.99, 48.02], [5.05, 1.42, 47.83], [0.66, 2.95, 47.67], [4.18, 6.6, 47.61], [1.73, 7.23, 47.5], [6.0, 2.8, 47.06], [3.57, 2.05, 46.98], [7.09, 7.46, 46.9], [2.73, 5.89, 46.71], [7.61, 2.58, 46.55], [5.34, 0.29, 46.46], [7.99, 0.94, 46.28], [3.94, 4.73, 45.95], [1.29, 5.38, 45.75], [3.62, 3.08, 45.63], [6.78, 8.77, 45.55], [3.0, 7.23, 45.41], [7.66, 3.57, 45.2], [2.0, 2.9, 45.13], [5.8, 7.39, 44.77], [0.15, 8.06, 44.7], [4.8, 2.73, 44.49], [1.03, 4.27, 44.35], [4.18, 7.58, 44.26], [6.51, 0.88, 44.15], [3.87, 0.24, 43.96], [7.92, 5.44, 43.62], [2.47, 4.79, 43.42], [0.14, 7.09, 43.31], [5.08, 1.4, 43.22], [0.75, 2.94, 43.07], [4.19, 6.6, 42.88], [1.75, 7.27, 42.8], [6.05, 2.77, 42.44], [3.61, 2.11, 42.36], [7.06, 7.44, 42.17], [2.72, 5.9, 42.02], [7.67, 2.59, 41.93], [5.34, 0.3, 41.82], [7.99, 0.94, 41.62], [3.94, 4.73, 41.29], [1.29, 5.38, 41.09], [3.62, 3.08, 40.98], [6.78, 8.77, 40.89], [3.0, 7.23, 40.75], [7.66, 3.57, 40.54], [2.0, 2.9, 40.47], [5.8, 7.39, 40.12], [0.15, 8.06, 40.04], [4.8, 2.73, 39.83], [1.03, 4.27, 39.69], [4.18, 7.58, 39.61], [6.51, 0.88, 39.49], [3.87, 0.24, 39.3], [7.9, 5.39, 38.96], [2.44, 4.78, 38.74], [0.11, 7.05, 38.7], [5.09, 1.38, 38.53], [0.74, 3.0, 38.34], [4.21, 6.53, 38.3], [1.72, 7.24, 38.2], [6.11, 2.7, 37.72], [3.65, 2.1, 37.65], [7.05, 7.37, 37.54], [2.73, 5.95, 37.4], [7.72, 2.4, 37.26], [5.35, 0.22, 37.2], [8.07, 0.75, 37.12], [3.89, 4.82, 36.6], [1.31, 5.45, 36.35], [3.64, 3.15, 36.31], [6.8, 8.66, 36.25], [3.0, 7.34, 36.24], [7.69, 3.3, 35.76], [2.0, 2.92, 35.9], [5.74, 7.32, 35.5], [0.09, 7.86, 35.32], [4.62, 2.9, 35.03], [0.96, 4.24, 35.15], [4.13, 7.56, 35.02], [6.64, 0.8, 34.99], [3.85, 8.97, 34.21], [7.75, 5.28, 34.39], [1.77, 4.1, 33.66], [7.98, 6.91, 33.92], [3.93, 6.21, 33.98], [1.52, 7.16, 33.4], [6.9, 7.19, 32.69], [2.78, 6.2, 32.59]], "largest_force_eV_per_A": 0.087}, "notes_on_the_results": {"warnings": ["As₂O₅'s bare levels, and so the dipole, are those of its partly filled plane, and may be far from a real surface's. So may the line-up, where the crystals hardly bond.", "The joined cell has rearranged, moving an atom of Nd in NdS₂ by 1.8 Å, and another search could end elsewhere.", "The crystals have begun to react or mix, and the values include that. These atoms have lost at least half of their shortest bonds to their own crystal, and are bonded to the other: 1 O of As₂O₅ (from As to Nd).", "In the joined cell, through much of the slab of As₂O₅, some distances between neighbours have changed by about 0.3 Å beyond any strain, so it may no longer have the structure that is named."]}, "run_times": ["structure search with the learned potential PET-MAD and D3 (196 atoms): 1,537 s on 16 vCPUs (AMD EPYC).", "r²SCAN+rVV10 potentials and edges of a bulk crystal in our DFT code, 2 runs (12 to 28 atoms): 9 to 23 s each on 16 vCPUs (AMD EPYC, Intel Xeon).", "HSE06 band edges of a bulk crystal in our DFT code (12 atoms): 29 s on 16 vCPUs (AMD EPYC).", "HSE06 band edges of a bulk crystal in our DFT code (28 atoms): 14 s on 60 vCPUs (AMD EPYC).", "r²SCAN+rVV10 relaxation of a slab in our DFT code, 8 runs (84 to 196 atoms): 101 to 1,726 s each on 16 vCPUs (AMD EPYC, Intel Xeon).", "r²SCAN+rVV10 single point of a slab in our DFT code, 3 runs (196 atoms): 220 to 292 s each on 60 vCPUs (AMD EPYC, Intel Xeon).", "r²SCAN+rVV10 single point of a slab in our DFT code, 4 runs (84 to 112 atoms): 84 to 117 s each on 16 vCPUs (AMD EPYC)."]}